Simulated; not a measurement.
{"property": "segregation of a dopant, solute or vacancy to a planar fault", "host": "GaN", "host_structure": "zinc-blende", "fault": "intrinsic stacking fault on (1 1 1)", "guest": "As on a site of N, neutral", "series": ["Guests on sites of N at the intrinsic stacking fault on (1 1 1) in zinc-blende GaN"], "definition": "A segregation energy is that of the cell with the guest at a site, less that with it at the reference, 10.1 Å from the fault's middle. A negative one means that the fault binds the guest. The record is for this charge alone, which needn't be the stable one.", "method": "r²SCAN, with plane waves and PAW, in a fixed periodic cell of 192 sites, in which the faults lie 21 Å apart and the guest 11.0 Å from its images. The learned potential PET-MAD, which knows no charge, relaxed 24 starts, with the guest or its neighbours pushed off each site. r²SCAN relaxed every atom, from each ideal site, shaken and without symmetry. The plane waves faded out smoothly about a cutoff of 510 eV, with Gaussian smearing of 0.01 eV, and energies are taken to zero width. The k-mesh was 2×2×1, shifted off Γ. The DFT code's search for lower electronic states ran on each final structure, and included magnetic ones. HSE06 and PBEsol repeated the main sites as single points on r²SCAN's structures, at 480 and 480 eV. The structures were scaled by 1.000 for PBEsol, which brings the pure host to that functional's own volume. There is no spin–orbit coupling, and no vibration or temperature. Neighbours are listed out to 2.38 Å, or to 1.22 times the nearest one's distance if that is more.", "known_errors": "No segregation energy has been checked against a measurement. Wider or longer cells moved ten guests' energies by 0.003 eV (3%) on average, and at most by 0.019. A search with about three times the starts, and harder shakes, changed one of 32 cases drawn at random by over 0.01 eV: an interstitial H, by 0.08. None of those guests had a lone pair.", "segregation_energy_on_the_site_nearest_the_fault's_middle_eV": {"r2SCAN": 0.095, "HSE06": 0.115, "PBEsol": 0.074}, "agreement": "The methods agree on the sign. They span 0.041, or 43% of their mean size.", "lowest_site_near_the_fault": {"height_ang": 4.87, "segregation_energy_eV": {"r2SCAN": -0.011, "HSE06": -0.013, "PBEsol": -0.011}}, "sites": [{"height_ang": -0.32, "segregation_energy_eV": {"r2SCAN": 0.095, "HSE06": 0.115, "PBEsol": 0.074}, "r2SCAN": {"without_the_guest": {"stacking": "hexagonal", "neighbours_ang": "4 Ga at 1.947", "bader_charge_e": -1.67}, "neighbours_ang": "4 Ga at 2.252", "move_off_the_site_ang": 0.02, "bader_charge_e": -1.02, "gap_on_a_mesh_that_misses_the_band_edges_eV": 2.73}}, {"height_ang": 2.27, "segregation_energy_eV": {"r2SCAN": 0.038, "HSE06": 0.05, "PBEsol": 0.027}, "r2SCAN": {"without_the_guest": {"stacking": "hexagonal", "neighbours_ang": "4 Ga at 1.946", "bader_charge_e": -1.66}, "neighbours_ang": "3 Ga at 2.249, 1 Ga at 2.263", "move_off_the_site_ang": 0.0, "bader_charge_e": -1.01, "gap_on_a_mesh_that_misses_the_band_edges_eV": 2.68}}, {"height_ang": -2.92, "segregation_energy_eV": {"r2SCAN": 0.044}, "r2SCAN": {"without_the_guest": {"stacking": "cubic", "neighbours_ang": "4 Ga at 1.948", "bader_charge_e": -1.66}, "neighbours_ang": "4 Ga at 2.251", "move_off_the_site_ang": 0.03, "bader_charge_e": -1.01, "gap_on_a_mesh_that_misses_the_band_edges_eV": 2.78}}, {"height_ang": 4.87, "segregation_energy_eV": {"r2SCAN": -0.011, "HSE06": -0.013, "PBEsol": -0.011}, "r2SCAN": {"without_the_guest": {"stacking": "cubic", "neighbours_ang": "4 Ga at 1.948", "bader_charge_e": -1.66}, "neighbours_ang": "3 Ga at 2.249, 1 Ga at 2.259", "move_off_the_site_ang": 0.01, "bader_charge_e": -1.0, "gap_on_a_mesh_that_misses_the_band_edges_eV": 2.68}}, {"height_ang": -8.11, "segregation_energy_eV": {"r2SCAN": 0.0}, "r2SCAN": {"without_the_guest": {"stacking": "cubic", "neighbours_ang": "4 Ga at 1.948", "bader_charge_e": -1.66}, "neighbours_ang": "3 Ga at 2.248, 1 Ga at 2.255", "move_off_the_site_ang": 0.01, "bader_charge_e": -1.0, "gap_on_a_mesh_that_misses_the_band_edges_eV": 2.76}}, {"height_ang": 10.06, "role": "the reference", "stands_at_eV": 0.0, "r2SCAN": {"without_the_guest": {"stacking": "cubic", "neighbours_ang": "4 Ga at 1.948", "bader_charge_e": -1.66}, "neighbours_ang": "3 Ga at 2.248, 1 Ga at 2.255", "move_off_the_site_ang": 0.01, "bader_charge_e": -1.0, "gap_on_a_mesh_that_misses_the_band_edges_eV": 2.73}}], "change_in_the_fault's_energy_for_each_percent_of_those_sites_mJ_per_m2": {"about": "It's an estimate for dilute guests spread at random, with no segregation. One part sums the energies on the 4 atomic planes of N nearest the fault, and is uncertain by about 0.4, from the reference alone. The other is from the fault's own stress, as each per cent changes the lattice by +0.253%, taken as alike along all axes.", "r2SCAN": 2.5, "its_parts": {"from_the_sites": 3.1, "from_the_lattice": -0.5}}, "relaxation_volume_at_the_reference_from_the_cell's_pressure_r2SCAN_ang3": 17.2, "clean_fault_r2SCAN": {"energy_mJ_per_m2": -52.3, "expansion_along_the_normal_ang": -0.007, "volume_for_each_site_ang3": 11.38}, "perfect_crystal_r2SCAN": {"space_group": "F-43m (216)", "unstrained_cell_to_which_the_indices_refer": {"a_ang": 4.499, "b_ang": 4.499, "c_ang": 4.499, "alpha": 90.0, "beta": 90.0, "gamma": 90.0}, "bulk_modulus_at_fixed_shape_and_sites_GPa": 196, "unstrained_gap_eV": 2.18}, "structures_r2SCAN": {"about": "The atoms are those nearest the guest, in Å from it, with z along the fault's normal.", "cell_ang": [[9.543, -5.51, 0.0], [0.0, 11.019, 0.0], [0.0, 0.0, 20.771]], "at_a_height_of_-0.32_ang": ["As 0.000 0.000 0.000", "Ga 1.830 1.057 0.775", "Ga 0.000 -2.113 0.775", "Ga -1.830 1.056 0.775", "Ga 0.000 0.000 -2.255", "Ga 0.000 0.000 3.232", "N 1.624 -2.839 0.021", "N 1.647 2.826 0.021", "N 3.270 0.013 0.021", "N -1.624 -2.839 0.021", "N -3.271 0.013 0.021", "N -1.647 2.826 0.021", "N 1.637 0.945 -2.679", "N 0.000 -1.890 -2.679", "N -1.637 0.945 -2.679", "N 1.639 0.946 2.697", "N 0.000 -1.893 2.697", "N -1.639 0.946 2.697"], "at_the_reference": ["As 0.000 0.000 0.000", "Ga -1.832 -1.058 0.760", "Ga 0.000 2.116 0.760", "Ga 1.833 -1.058 0.760", "Ga 0.000 0.000 -2.255", "N -1.642 -2.830 0.007", "N 1.642 -2.830 0.007", "N -3.271 -0.007 0.007", "N -1.629 2.836 0.007", "N 1.630 2.837 0.007", "N 3.272 -0.007 0.007", "N 1.637 0.945 -2.681", "N -1.637 0.945 -2.681", "N 0.000 -1.891 -2.681", "N -1.642 -0.948 2.690", "N 0.000 1.897 2.690", "N 1.643 -0.948 2.689"]}, "run_times": ["r²SCAN relaxation of the perfect crystal, in the DFT code (2 atoms): 8 s on 8 vCPUs (AMD EPYC).", "r²SCAN relaxation of a fault, with single points of it and of the perfect crystal, in the DFT code (16 atoms): 32 s on 16 vCPUs (AMD EPYC).", "a search of a guest's sites and forms on the learned potential PET-MAD (192 atoms): 180 s on 16 vCPUs (AMD EPYC).", "r²SCAN runs of the wide cell without a guest, in the DFT code, 2 runs (192 atoms): 39 to 72 s each on 16 vCPUs (AMD EPYC, Intel Xeon).", "r²SCAN relaxation and single point of a guest at one site, in the DFT code, 6 runs (192 atoms): 259 to 615 s each on 16 vCPUs (AMD EPYC, Intel Xeon).", "HSE06 single points on r²SCAN's structures, in the DFT code (192 atoms): 79 s on one H100.", "PBEsol search for the perfect crystal's volume, in the DFT code (2 atoms): 4 s on 8 vCPUs (AMD EPYC).", "PBEsol single points on r²SCAN's structures, in the DFT code, 4 runs (192 atoms): 114 to 392 s each on 16 vCPUs (AMD EPYC, AMD EPYC 9755, Intel Xeon)."]}